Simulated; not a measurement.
{"series": "Ordered monolayers: R = 1H,1H,2H,2H-perfluorodecyl; hydroxylated rutile SnO₂(110), with 4.7 terminal OH and 4.7 bridging OH per nm²; 2.33 molecules per nm²", "what_changes": "the head", "about": "These values are gathered from the members' own records, and the series may have further members that aren't given here. A pair of members is compared in the methods that have both. The methods disagree on it if two put it in opposite orders, each by more than any stated margin, and it's otherwise too close to tell if one is within that margin. Signs are counted likewise. A percentage is null where the mean size is within the margin. Agreement between methods doesn't show that they're right.", "quantities": [{"quantity": "the energy of the equation, per molecule, in eV", "methods_and_checks": ["Plane-wave PAW DFT in VASP 6.6.1, at 0 K with no vibrations. rev-vdW-DF2 relaxed the structures, and r²SCAN+rVV10, optB88-vdW and BEEF-vdW are single points on those. These calculations missed our marks against measured monolayers, as their changes of work function are off by 69 to 87%, mostly too negative, and their energies are unchecked. A second, harder search of 55 random layers found a packing over 0.1 eV lower for 3 of them, by up to 0.3 eV (16%). It moved their changes of work function, which depend strongly on the packing, by about 0.14 eV (12%) on average, and by up to 1.6 eV."], "members": [{"member": "O–H* + R–Si(OH)₃ → O–Si(OH)₂R* + H₂O", "rev-vdW-DF2": -1.12, "r²SCAN+rVV10": -1.44, "optB88-vdW": -1.67, "BEEF-vdW": -1.04}, {"member": "O–H* + R–SiMe₂(NMe₂) → O–SiMe₂R* + HNMe₂", "rev-vdW-DF2": -1.28, "r²SCAN+rVV10": -1.47, "optB88-vdW": -1.82, "BEEF-vdW": -1.37}], "agreement": {"margin": 0.1, "all methods": {"on_each_member's_sign": {"agree": 2, "disagree": 0}, "on_each_pair's_order": {"agree": 0, "disagree": 0, "too_close_to_tell": 1}}, "r²SCAN+rVV10 against rev-vdW-DF2": {"on_each_member's_sign": {"agree": 2, "disagree": 0}, "on_each_pair's_order": {"agree": 0, "disagree": 0, "too_close_to_tell": 1}, "mean_difference": -0.255, "mean_absolute_difference_as_percent_of_the_mean_size": 21.2, "mean_absolute_difference_in_changes_between_members_as_percent_of_their_mean_size": 81.2}, "optB88-vdW against rev-vdW-DF2": {"on_each_member's_sign": {"agree": 2, "disagree": 0}, "on_each_pair's_order": {"agree": 1, "disagree": 0}, "mean_difference": -0.545, "mean_absolute_difference_as_percent_of_the_mean_size": 45.4, "mean_absolute_difference_in_changes_between_members_as_percent_of_their_mean_size": 6.2}, "BEEF-vdW against rev-vdW-DF2": {"on_each_member's_sign": {"agree": 2, "disagree": 0}, "on_each_pair's_order": {"agree": 1, "disagree": 0}, "mean_difference": -0.005, "mean_absolute_difference_as_percent_of_the_mean_size": 7.1, "mean_absolute_difference_in_changes_between_members_as_percent_of_their_mean_size": 106.3}}}, {"quantity": "the change of work function, in eV", "methods_and_checks": ["Plane-wave PAW DFT in VASP 6.6.1, at 0 K with no vibrations. rev-vdW-DF2 relaxed the structures, and r²SCAN+rVV10, optB88-vdW and BEEF-vdW are single points on those. These calculations missed our marks against measured monolayers, as their changes of work function are off by 69 to 87%, mostly too negative, and their energies are unchecked. A second, harder search of 55 random layers found a packing over 0.1 eV lower for 3 of them, by up to 0.3 eV (16%). It moved their changes of work function, which depend strongly on the packing, by about 0.14 eV (12%) on average, and by up to 1.6 eV."], "members": [{"member": "O–H* + R–Si(OH)₃ → O–Si(OH)₂R* + H₂O", "rev-vdW-DF2": 1.35, "r²SCAN+rVV10": 1.41, "optB88-vdW": 1.36, "BEEF-vdW": 1.36}, {"member": "O–H* + R–SiMe₂(NMe₂) → O–SiMe₂R* + HNMe₂", "rev-vdW-DF2": 0.49, "r²SCAN+rVV10": 0.53, "optB88-vdW": 0.49, "BEEF-vdW": 0.5}], "agreement": {"margin": 0.3, "all methods": {"on_each_member's_sign": {"agree": 2, "disagree": 0}, "on_each_pair's_order": {"agree": 1, "disagree": 0}}, "r²SCAN+rVV10 against rev-vdW-DF2": {"on_each_member's_sign": {"agree": 2, "disagree": 0}, "on_each_pair's_order": {"agree": 1, "disagree": 0}, "mean_difference": 0.05, "mean_absolute_difference_as_percent_of_the_mean_size": 5.4, "mean_absolute_difference_in_changes_between_members_as_percent_of_their_mean_size": 2.3}, "optB88-vdW against rev-vdW-DF2": {"on_each_member's_sign": {"agree": 2, "disagree": 0}, "on_each_pair's_order": {"agree": 1, "disagree": 0}, "mean_difference": 0.005, "mean_absolute_difference_as_percent_of_the_mean_size": 0.5, "mean_absolute_difference_in_changes_between_members_as_percent_of_their_mean_size": 1.2}, "BEEF-vdW against rev-vdW-DF2": {"on_each_member's_sign": {"agree": 2, "disagree": 0}, "on_each_pair's_order": {"agree": 1, "disagree": 0}, "mean_difference": 0.01, "mean_absolute_difference_as_percent_of_the_mean_size": 1.1, "mean_absolute_difference_in_changes_between_members_as_percent_of_their_mean_size": 0.0}}}]}